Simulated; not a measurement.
{"formula": "Eu2MgReO6", "space_group": "P2_1/c", "property": "magnetic ground state among collinear orders", "method": {"name": "r²SCAN", "program": "dft", "known_error": "On compounds whose moments are Eu's in our tests, it told rightly whether a magnet has a net moment or is an antiferromagnet in 40 of 65, gave a net moment to 25 of the 51 antiferromagnets, and gave moments to all 6 that have no magnetic order. Its competing phases and elements may have used any of our builds. Put on one zero, their energies agreed within 0.13 meV per atom in nine of ten, but about one magnetic run in fifty ended in another state."}, "notes": ["The moments are spins alone, and a site's is that within a sphere whose radius is about 0.4 of its atom's shortest bond. That holds only a third to three quarters of a 4d or 5d ion's spin.", "The values with spin–orbit coupling rest on a further run, with no atom moved and the spins started along c. All the others leave it out.", "The polarisation is averaged over about 0.1 eV.", "r²SCAN can make the volume of a compound of divalent Eu 5% too small.", "The magnetic orders were compared without spin–orbit coupling, which is strong on Re, and can change which is lowest.", "r²SCAN can give a metal moments that are too large, or that the real one lacks, and can choose the wrong order."], "caution": "Some of these results are doubtful; see the notes after them.", "structure": {"cell": {"a": 5.515, "b": 5.591, "c": 9.588, "beta": 125.27}, "sites": [["Eu", "4e", 0.2426, 0.0387, 0.7497], ["Mg", "2a", 0, 0, 0], ["Re", "2d", 0.5, 0, 0.5], ["O", "4e", 0.1802, 0.2024, 0.4619], ["O", "4e", 0.256, 0.715, 0.4593], ["O", "4e", 0.3318, 0.0189, 0.2563]], "relaxed_in": "r²SCAN", "starting_structure": "a guess, made by putting other elements into another crystal's structure, and relaxing or resizing it with learned potentials"}, "values": {"magnetic_order": "ferromagnetic", "kind_of_order_is_decided_in_this_method": true, "net_moment_μB_per_formula_unit": 15.0, "magnetisation_T": 1.45, "site_moments_μB": {"Eu": 6.42, "Re": 0.86}, "spin_polarisation_at_fermi_level_percent": 100, "whole_band_gap_of_the_insulating_spin_eV": 3.56, "with_spin_orbit": {"sizes_of_spin_moments_μB": {"Eu": 6.39, "Re": 0.84}, "net_spin_moment_μB_per_formula_unit": 14.9}, "without_it_on_the_same_k_points": {"sizes_of_spin_moments_μB": {"Eu": 6.42, "Re": 0.86}, "net_spin_moment_μB_per_formula_unit": 15.0}, "list_of_orders": [{"order": "parallel spins", "energy_meV_per_magnetic_atom": 0}, {"order": "spins opposed in all of the Re–Re pairs at 5.52 Å, half at 5.54 Å and none of the Eu–Eu pairs at 3.87 Å", "energy_meV_per_magnetic_atom": 17.0}, {"order": "spins opposed in half of the Re–Re pairs at 5.52 Å, half at 5.54 Å and 1/4 of the Eu–Eu pairs at 3.87 Å", "energy_meV_per_magnetic_atom": 17.2}, {"order": "Eu opposed to Re", "energy_meV_per_magnetic_atom": 55}]}, "ground_state": {"method": "r²SCAN", "program": "dft", "energy_above_hull_meV_per_atom": 0}, "notes_on_the_results": {"notes": ["By their coarse meshes of k-points, the list's energies can be several meV off.", "Learned potentials relaxed some other structures of this formula and put them higher, and DFT didn't calculate them, so one may still be lower.", "This is the lowest state found from 11 collinear starts. The list's distances and energies, per Eu or Re atom, are from rougher runs with fewer k-points, on the structure relaxed from parallel spins. With the two compared states relaxed and with the full k-points, the best other state lies 8.4 meV per Eu or Re atom higher. The list leaves out further states, from +24 up.", "It is a half-metal, with its gap in the minority spin. r²SCAN puts europium's filled 4f states too high, which often closes a gap, and then makes its magnetic order and spin polarisation unreliable. In that functional the crystal's electrons nearly fill whole bands, so the real one may well be a semiconductor."]}}